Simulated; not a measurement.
{"property": "nucleation of a metal on a surface: a small cluster, flat against heaped", "metal": "Ru", "atoms": 4, "substrate": "monolayer 1T-SnS₂", "series": ["Ru clusters on monolayer 1T-SnS₂, by the number of atoms", "Clusters of 4 atoms on monolayer 1T-SnS₂, by the metal", "Clusters of 4 Ru atoms, by the substrate"], "slab": "It's one free-standing layer. Its cell has 48 atoms.", "method": "Plane-wave PAW DFT, with a dipole correction, a 2×2 k-mesh and 0.03 eV of Gaussian smearing, from which the energies are extrapolated to none. r²SCAN+rVV10 (cutoff 450 eV) chose the structures. PBEsol (420 eV) and rev-vdW-DF2 (420 eV) relaxed those again wherever they give a value, with no wider search. Each of these has its own lattice constant. HSE06+D3(BJ) (420 eV) gives single points on r²SCAN+rVV10's structures. In the DFT code each final energy had a search for lower electronic states with collinear spins, which doesn't try every magnetic order. There is no spin–orbit, zero-point or thermal term, and no vibrations were calculated. The free atom is in each method's lowest state, which needn't be the real atom's.", "search": "The learned potentials PET-MAD-S v1.6.0 and PET-OMat-S v1.0.0 (with D3) and a third one relaxed 530 random, grown and altered starts, and any that split or came within 4.3 Å of its periodic image was dropped. r²SCAN+rVV10 at 450 eV on a 1×1 k-mesh shifted off Γ began to relax 21 of their low structures, and went on with 4, of which 3 had the full settings. A potential also chose some of the relaxations' steps, but every structure here ends on DFT's own forces (at most 0.06 eV/Å, or 0.08 in the other relaxed methods).", "definitions": "A cluster is heaped if an atom sits on top of others, or stands over 1.2 Å above one and clearly further from the slab, so an upright one counts. Any other is called flat, and can be tilted, puckered or even three-dimensional. Either may be a saddle. One under which a bond of the slab has parted counts apart, as reacted. Reactions, alloying and defects weren't searched for. But for their difference, the energies are of the lower of flat and heaped, and a positive binding is a gain.", "known_errors": "This method missed our own marks against measurements. In r²SCAN+rVV10, dimers' binding on metals had a median error of 47% (0.09 eV; always guessing the measured median gives 34%), too strong in 6 of 14, with the right sign in 10 of 11 changes over 0.1 eV. Lone atoms' binding, nearly all on metals, had a median error of 26% (0.53 eV; always guessing the measured median gives 15%), too strong in 21 of 26, with the right sign in 48 of 62 changes over 0.1 eV. Whether the flat cluster of six is the lower gave the observed wetting in 50 of 59 pairs, and wrongly said 'wets' in 9 and 'does not wet' in 0, while guessing that metals alone are wetted gets 50. No nitride, silica or passivated face was among these. A search of twice the effort from another seed, on 25 random pairs of this sort, ended over 0.1 eV lower for 8 of 129 structures and as much higher for 1 (by at most 1.2 eV, or 11% of that one's binding against free atoms). It found 6 forms that the first hadn't, and missed 3. With a denser mesh (and a metal one layer thicker) or a wider sheet, the binding per atom of 12 clusters of four against free atoms moved by at most 0.09 eV (2%). Heaped less flat moved by at most 0.11 eV (10% of its mean size), but for one case whose new search missed the lowest heap, by 2.0 eV.", "doubts": ["Some of these results are doubtful; see the notes after them."], "note": "Its flat form's atoms differ in height by 1.1 Å, so that form isn't a level layer.", "energies_eV": {"heaped less flat, for the whole cluster (positive if flat is lower)": {"r²SCAN+rVV10": 1.98, "PBEsol": 1.84, "rev-vdW-DF2": 1.75, "HSE06+D3(BJ)": 2.18}, "binding per atom, against lone adatoms": {"r²SCAN+rVV10": 0.3, "PBEsol": 0.13, "rev-vdW-DF2": 0.08}, "energy per atom over the bulk metal": {"r²SCAN+rVV10": 1.57, "PBEsol": 1.48, "rev-vdW-DF2": 1.42}, "binding per atom, against free atoms": {"r²SCAN+rVV10": 5.1, "PBEsol": 6.29, "rev-vdW-DF2": 5.74, "HSE06+D3(BJ)": 4.7}}, "agreement_on_the_sign": {"heaped less flat, for the whole cluster (positive if flat is lower)": "all 4 methods agree", "binding per atom, against lone adatoms": "all 4 methods agree"}, "reacted_over_the_lowest_intact_in_r²SCAN+rVV10_eV": -2.01, "structures_in_r²SCAN+rVV10": {"surface_cell_ang": [[14.62, 0.0], [7.31, 12.66]], "flat": {"shape": "three-dimensional", "raised_atoms": 0, "distances_between_neighbours_ang": [2.37, 2.37, 2.37], "each_atom's_nearest_in_the_slab_ang": ["S 2.28, S 2.33, S 2.33, Sn 2.51", "S 2.28, S 2.33, S 2.33, Sn 2.51", "S 2.28, S 2.33, S 2.33, Sn 2.51", "S 2.74, S 2.74, S 2.74"], "heights_over_the_clean_slab's_highest_atom_but_H_ang": [0.45, 0.46, 0.45, 1.54], "largest_move_of_a_slab_atom_but_H_ang": 0.59, "bader_charge_e": 1.12, "atoms'_Hirshfeld_moments_muB": [0.6, 0.6, 0.6, 1.8], "moment_of_the_cell_muB": 4.0, "work_function_eV": 4.94, "binding_within_the_cluster_lifted_off_and_frozen_eV": 7.75, "binding_of_that_frozen_cluster_to_the_slab_eV": 12.64, "distance_to_its_periodic_image_ang": 11.0, "atoms_from_its_middle_ang": ["Ru -1.82 1.05 -0.27", "Ru 1.82 1.05 -0.27", "Ru 0.00 -2.11 -0.27", "Ru 0.00 0.00 0.82"], "nearest_slab_atoms_ang": ["S 0.00 -4.36 -0.60", "S -3.78 2.18 -0.60", "S 3.78 2.18 -0.60", "S 0.00 2.50 -0.29", "S 2.17 -1.25 -0.29", "S -2.17 -1.25 -0.29", "Sn 1.86 1.07 -2.77", "Sn -1.85 1.07 -2.78", "Sn 0.00 -2.14 -2.78"]}, "heaped": {"shape": "three-dimensional", "raised_atoms": 1, "distances_between_neighbours_ang": [2.38, 2.54, 2.61, 2.62, 3.11], "each_atom's_nearest_in_the_slab_ang": ["S 2.66", "S 2.15, S 2.30, S 2.34", "S 2.12", "S 2.24, S 2.29, S 2.33, Sn 2.54"], "heights_over_the_clean_slab's_highest_atom_but_H_ang": [2.29, 0.26, 1.55, 0.24], "largest_move_of_a_slab_atom_but_H_ang": 0.82, "bader_charge_e": 0.92, "atoms'_Hirshfeld_moments_muB": [2.0, 0.0, 0.4, -0.1], "moment_of_the_cell_muB": 2.0, "highest_filled_and_lowest_empty_level_on_the_mesh_from_the_vacuum_eV": [-4.91, -4.73], "binding_within_the_cluster_lifted_off_and_frozen_eV": 8.67, "binding_of_that_frozen_cluster_to_the_slab_eV": 9.74, "distance_to_its_periodic_image_ang": 11.5, "atoms_from_its_middle_ang": ["Ru -0.30 -0.36 1.20", "Ru -1.81 -0.66 -0.82", "Ru 0.82 1.61 0.47", "Ru 1.30 -0.60 -0.85"], "nearest_slab_atoms_ang": ["S -0.35 0.88 -1.15", "S 3.37 0.36 -0.97", "S -3.88 0.35 -0.95", "S 1.54 -2.91 -0.96", "S -2.09 -2.98 -0.88", "S 1.49 3.37 -1.11", "Sn 1.54 -0.74 -3.37", "Sn -2.09 -0.76 -3.35"]}, "reacted": {"shape": "planar", "distances_between_neighbours_ang": [2.59, 2.94, 2.96], "each_atom's_nearest_in_the_slab_ang": ["S 2.09, S 2.40", "S 2.17, S 2.39, S 2.40", "S 2.22, S 2.24, S 2.27", "S 2.21, S 2.23, S 2.30, Sn 2.46"], "heights_over_the_clean_slab's_highest_atom_but_H_ang": [-0.2, 0.21, 0.22], "slab_bonds_parted": {"S–Sn": 6}, "largest_move_of_a_slab_atom_but_H_ang": 1.09, "bader_charge_e": 1.02, "atoms'_Hirshfeld_moments_muB": [0.0, 0.0, 0.0, 0.0], "moment_of_the_cell_muB": 0.0, "highest_filled_and_lowest_empty_level_on_the_mesh_from_the_vacuum_eV": [-5.51, -5.05], "distance_to_its_periodic_image_ang": 6.6, "atoms_from_its_middle_ang": ["Ru -2.58 -3.23 -0.27", "Ru -1.05 -0.70 -0.19", "Ru 1.11 0.67 0.23", "Ru 2.52 3.25 0.23"], "nearest_slab_atoms_ang": ["S -2.54 -1.63 1.09", "S 3.28 1.19 0.45", "S -0.89 1.62 0.37", "S 0.78 4.66 0.21", "S 1.10 -1.59 0.39", "S 4.50 4.43 0.20", "S -1.06 -5.03 0.18", "Sn 2.67 3.45 -2.22", "S -4.39 -4.95 0.18", "Sn 0.89 0.44 -2.31", "Sn -4.70 -2.70 -1.60", "Sn -1.01 -2.51 -2.23", "Sn -2.90 0.48 -1.61", "S -2.80 -4.05 -3.04", "Sn -2.79 -6.18 -1.31"]}}, "states_in_HSE06+D3(BJ)": {"flat": {"moment_of_the_cell_muB": 4.0, "work_function_eV": 4.8}, "heaped": {"moment_of_the_cell_muB": 2.0, "highest_filled_and_lowest_empty_level_on_the_mesh_from_the_vacuum_eV": [-5.01, -4.5]}, "clean slab": {"band_edges_from_the_vacuum_on_a_3x3_mesh_through_Gamma_eV": [-7.41, -4.94]}, "D3's_part_of_heaped_less_flat_which_can_jump_with_coordination_eV": 0.48}, "lone_adatom": {"binding_against_the_free_atom_eV": {"r²SCAN+rVV10": 4.8, "PBEsol": 6.16, "rev-vdW-DF2": 5.66, "HSE06+D3(BJ)": 4.42}, "in_r²SCAN+rVV10": {"each_atom's_nearest_in_the_slab_ang": ["S 2.22, S 2.25, S 2.25, Sn 2.47"], "heights_over_the_clean_slab's_highest_atom_but_H_ang": [0.15], "largest_move_of_a_slab_atom_but_H_ang": 0.85, "bader_charge_e": 0.35, "atoms'_Hirshfeld_moments_muB": [0.0], "moment_of_the_cell_muB": 0.0, "highest_filled_and_lowest_empty_level_on_the_mesh_from_the_vacuum_eV": [-5.67, -5.18]}}, "free_atom's_unpaired_electrons": {"r²SCAN+rVV10": 4.0, "PBEsol": 4.0, "rev-vdW-DF2": 4.0, "HSE06+D3(BJ)": 4.0}, "bulk_metal_cohesive_energy_eV": {"r²SCAN+rVV10": 6.67, "PBEsol": 7.77, "rev-vdW-DF2": 7.16}, "clean_slab_in_r²SCAN+rVV10": {"band_edges_from_the_vacuum_on_a_3x3_mesh_through_Gamma_eV": [-7.12, -5.16]}, "other_runs": "Those of the lone adatom, the clean slab and the other references are in this pair's record of two atoms, and each smaller cluster's in its own.", "notes_on_the_results": {"doubts": ["With 2 Ru, a flat structure that was about 3.6 eV lower on the rough settings didn't keep that form as it was relaxed further. So the flat one that is left lies high, and the energies that would rest on it are left out.", "With 3 Ru, a heaped structure that was about 1.5 eV lower on the rough settings didn't keep that form as it was relaxed further. So the heaped one that is left lies high, and the energies that would rest on it are left out.", "With 2, 3 and 4 Ru a reacted structure lies lower in r²SCAN+rVV10, so the intact ones that the energies use are only metastable.", "The program questioned the state or energy of the flat cluster in HSE06+D3(BJ) (excitonic_instability) and the heaped cluster in HSE06+D3(BJ) (dispersion_reference_change)."]}, "run_times": ["relaxations with a learned potential, and not DFT, 5 runs (52 atoms): 1 to 27 s each on one shared H100.", "search for a cluster's structures on the learned potential PET-MAD-S v1.6.0 (52 atoms): 259 s on 8 vCPUs (AMD EPYC).", "search for a cluster's structures on the learned potential PET-OMat-S v1.0.0 (52 atoms): 258 s on 8 vCPUs (AMD EPYC).", "r²SCAN+rVV10 points of a first look at a cluster, in the DFT code, 8 runs (52 atoms): 174 to 778 s each on 8 vCPUs (AMD EPYC, Intel Xeon).", "r²SCAN+rVV10 points of a first look at a cluster (first steps chosen on PET-MAD-S v1.6.0, corrected to them), in the DFT code, 7 runs (52 atoms): 248 to 1,372 s each on 8 vCPUs (Intel Xeon).", "r²SCAN+rVV10 points of a first look at a cluster (first steps chosen on PET-OMat-S v1.0.0, corrected to them), in the DFT code, 6 runs (52 atoms): 170 to 765 s each on 8 vCPUs (AMD EPYC, Intel Xeon).", "r²SCAN+rVV10 points that relax a cluster, in the DFT code, 3 runs (52 atoms): 153 to 292 s each on 8 vCPUs (AMD EPYC, AMD EPYC 9755, Intel Xeon).", "r²SCAN+rVV10 points that relax a cluster (first steps chosen on PET-MAD-S v1.6.0, corrected to them), in the DFT code (52 atoms): 83 s on 8 vCPUs (AMD EPYC 9755).", "r²SCAN+rVV10 points that relax a cluster, with the search for lower states, in the DFT code, 2 runs (52 atoms): 237 to 438 s each on 16 vCPUs (AMD EPYC, AMD EPYC 9R45).", "r²SCAN+rVV10 points that relax a cluster, with the search for lower states (first steps chosen on PET-MAD-S v1.6.0, corrected to them), in the DFT code (52 atoms): 299 s on 16 vCPUs (AMD EPYC).", "PBEsol points that relax a cluster, with the search for lower states, in the DFT code (52 atoms): 124 s on 16 vCPUs (AMD EPYC).", "rev-vdW-DF2 points that relax a cluster, with the search for lower states, in the DFT code (52 atoms): 386 s on 16 vCPUs (Intel Xeon).", "HSE06+D3(BJ) single point of a cluster on its slab, with the search for lower states, in the DFT code, 2 runs (52 atoms): 2,392 to 5,820 s each on 32 vCPUs (Intel Xeon).", "r²SCAN+rVV10 single points of a cluster lifted off its slab, with the search for lower states, in the DFT code, 2 runs (4 atoms): 768 to 979 s each on 8 vCPUs (Intel Xeon).", "PBEsol points that relax a cluster, with the search for lower states (first steps chosen on PET-MAD-S v1.6.0, corrected to them), in the DFT code (52 atoms): 231 s on 16 vCPUs (AMD EPYC).", "rev-vdW-DF2 points that relax a cluster, with the search for lower states (first steps chosen on PET-MAD-S v1.6.0, corrected to them), in the DFT code (52 atoms): 622 s on 16 vCPUs (Intel Xeon)."]}